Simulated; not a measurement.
{"property": "nucleation of a metal on a surface: a small cluster", "metal": "Ir", "atoms": 2, "substrate": "bare C54-TiSi₂(001)", "series": ["Ir clusters on bare C54-TiSi₂(001), by the number of atoms", "Clusters of 2 atoms on bare C54-TiSi₂(001), by the metal", "Clusters of 2 Ir atoms, by the substrate"], "slab": "The slab was cut from the bulk crystal, with 4 atomic layers. The lowest 2 are held at the bulk's places. Its cell has 96 atoms. This four-layer slab takes a slight (2×1) distortion, which is calculated and not a measured one. This clean face is only metastable. ", "method": "Plane-wave PAW DFT, with a dipole correction, a 3×3 k-mesh and 0.15 eV of Gaussian smearing, from which the energies are extrapolated to none. r²SCAN+rVV10 (cutoff 570 eV) chose the structures. RPBE (420 eV) and PBEsol (420 eV) relaxed those again wherever they give a value, with no wider search. All are on r²SCAN+rVV10's lattice. In the DFT code each final energy had a search for lower electronic states with collinear spins, which doesn't try every magnetic order. There is no spin–orbit, zero-point or thermal term, and no vibrations were calculated. The free atom is in each method's lowest state, which needn't be the real atom's.", "search": "The learned potentials PET-MAD-S v1.6.0 and PET-OMat-S v1.0.0 (with D3) and a third one relaxed 486 random, grown and altered starts, some of them as deep as the lone adatom, and any that split or came within 4.3 Å of its periodic image was dropped. r²SCAN+rVV10 at 450 eV on a 2×2 k-mesh shifted off Γ began to relax 16 of their low structures, and went on with 4, of which 2 had the full settings. A potential also chose some of the relaxations' steps, but every structure here ends on DFT's own forces (at most 0.06 eV/Å, or 0.08 in the other relaxed methods). The lone adatom was relaxed from a structure that another search had found.", "definitions": "On the learned potentials most of this metal's clusters break bonds of this surface, so flat and heaped ones aren't compared. The energies are of the lowest structure that was met by relaxing clusters onto the surface, and include any reaction, so the binding against free atoms is only a lower bound. A positive binding is a gain.", "known_errors": "This method missed our own marks against measurements. In r²SCAN+rVV10, dimers' binding on metals had a median error of 47% (0.09 eV; always guessing the measured median gives 34%), too strong in 6 of 14, with the right sign in 10 of 11 changes over 0.1 eV. Lone atoms' binding, nearly all on metals, had a median error of 26% (0.53 eV; always guessing the measured median gives 15%), too strong in 21 of 26, with the right sign in 48 of 62 changes over 0.1 eV. Whether the flat cluster of six is the lower gave the observed wetting in 50 of 59 pairs, and wrongly said 'wets' in 9 and 'does not wet' in 0, while guessing that metals alone are wetted gets 50. No nitride, silica or passivated face was among these. A search of twice the effort from another seed, on 5 random pairs of this sort, ended over 0.1 eV lower for 3 of 10 structures and as much higher for 1 (by at most 0.6 eV, or 4% of that one's binding against free atoms).", "doubts": ["Some of these results are doubtful; see the notes after them."], "energies_eV": {"binding per atom, against lone adatoms": {"r²SCAN+rVV10": -0.29, "RPBE": -0.12, "PBEsol": -0.03}, "energy per atom over the bulk metal": {"r²SCAN+rVV10": -1.78, "RPBE": -1.46, "PBEsol": -1.48}, "binding per atom, against free atoms": {"r²SCAN+rVV10": 9.35, "RPBE": 7.99, "PBEsol": 9.86}}, "agreement_on_the_sign": {"binding per atom, against lone adatoms": "too close to tell, as a value is within 0.04 eV of zero"}, "structures_in_r²SCAN+rVV10": {"surface_cell_ang": [[12.55, 0.0], [-1.76, 12.49]], "lowest": {"shape": "a line", "distances_between_neighbours_ang": [2.68], "each_atom's_nearest_in_the_slab_ang": ["Si 2.34, Si 2.37, Si 2.43, Si 2.43, Si 2.52, Ti 2.60", "Si 2.28, Si 2.36, Si 2.36, Si 2.44, Ti 2.55"], "heights_over_the_clean_slab's_highest_atom_but_H_ang": [-0.36, -0.28], "slab_bonds_parted": {"Si–Si": 5, "Si–Ti": 2}, "largest_move_of_a_slab_atom_but_H_ang": 1.57, "bader_charge_e": -4.44, "atoms'_Hirshfeld_moments_muB": [0.0, 0.0], "moment_of_the_cell_muB": 0.0, "work_function_eV": 4.19, "binding_within_the_cluster_lifted_off_and_frozen_eV": 2.86, "binding_of_that_frozen_cluster_to_the_slab_eV": 15.85, "distance_to_its_periodic_image_ang": 10.0, "atoms_from_its_middle_ang": ["Ir -1.27 -0.44 -0.04", "Ir 1.27 0.44 0.04"], "nearest_slab_atoms_ang": ["Si 3.19 -0.38 0.95", "Si -2.54 0.00 -1.95", "Si 2.14 1.46 -1.89", "Si -0.50 1.51 1.19", "Si -1.74 -2.36 1.25", "Si 0.31 -0.73 -1.87", "Si -3.67 -1.14 0.22", "Ti 1.94 2.88 0.35", "Ti -3.15 1.34 0.27", "Ti 0.88 -2.16 0.45", "Ti -1.55 -2.72 -1.77", "Ti 2.98 -1.17 -1.79", "Ti -0.64 1.95 -1.76"]}}, "lone_adatom": {"binding_against_the_free_atom_eV": {"r²SCAN+rVV10": 9.65, "RPBE": 8.11, "PBEsol": 9.88}, "in_r²SCAN+rVV10": {"each_atom's_nearest_in_the_slab_ang": ["Si 2.30, Si 2.44, Si 2.44, Si 2.48, Si 2.53, Ti 2.53"], "heights_over_the_clean_slab's_highest_atom_but_H_ang": [-0.53], "slab_bonds_parted": {"Si–Si": 7, "Si–Ti": 6, "Ti–Ti": 1}, "largest_move_of_a_slab_atom_but_H_ang": 2.25, "bader_charge_e": -2.13, "atoms'_Hirshfeld_moments_muB": [0.0], "moment_of_the_cell_muB": 0.0, "work_function_eV": 4.17}}, "free_atom's_unpaired_electrons": {"r²SCAN+rVV10": 3.0, "RPBE": 3.0, "PBEsol": 3.0}, "bulk_metal_cohesive_energy_eV": {"r²SCAN+rVV10": 7.58, "RPBE": 6.53, "PBEsol": 8.38}, "clean_slab_in_r²SCAN+rVV10": {"work_function_eV": 3.84}, "notes_on_the_results": {"doubts": ["Under the lone adatom, a slab atom over 4.5 Å away moved by 1.7 Å, so its energy may include a change of the surface itself.", "On the learned potentials, bonds of the slab parted under 97% of the clusters of four that were let down on it. Such structures are many, so a lower one may well have been missed, for the lone adatom too."]}, "run_times": ["relaxations with a learned potential, and not DFT, 3 runs (97 to 98 atoms): 5 to 12 s each on one shared H100.", "search for a cluster's structures on the learned potential PET-MAD-S v1.6.0, 2 runs (97 to 98 atoms): 611 to 1,296 s each on 8 vCPUs (AMD EPYC).", "search for a cluster's structures on the learned potential PET-OMat-S v1.0.0, 2 runs (97 to 98 atoms): 211 to 620 s each on 8 vCPUs (AMD EPYC).", "r²SCAN+rVV10 points of a first look at a cluster, in the DFT code, 9 runs (97 to 98 atoms): 88 to 376 s each on 16 vCPUs (AMD EPYC, Intel Xeon).", "r²SCAN+rVV10 points of a first look at a cluster (first steps chosen on PET-MAD-S v1.6.0, corrected to them), in the DFT code, 3 runs (97 to 98 atoms): 159 to 304 s each on 16 vCPUs (AMD EPYC, Intel Xeon).", "r²SCAN+rVV10 points of a first look at a cluster (first steps chosen on PET-OMat-S v1.0.0, corrected to them), in the DFT code, 4 runs (97 to 98 atoms): 140 to 356 s each on 16 vCPUs (AMD EPYC, Intel Xeon).", "r²SCAN+rVV10 points that relax a cluster (first steps chosen on PET-MAD-S v1.6.0, corrected to them), in the DFT code, 3 runs (97 to 98 atoms): 140 to 235 s each on 8 vCPUs (AMD EPYC).", "r²SCAN+rVV10 points that relax a cluster, with the search for lower states (first steps chosen on PET-MAD-S v1.6.0, corrected to them), in the DFT code, 2 runs (97 to 98 atoms): 504 to 546 s each on 32 vCPUs (AMD EPYC).", "search for a cluster's structures at the lone adatom's depth, on the learned potential PET-MAD-S v1.6.0, 2 runs (98 atoms): 163 to 178 s each on 16 vCPUs (AMD EPYC, Intel Xeon).", "search for a cluster's structures at the lone adatom's depth, on the learned potential PET-OMat-S v1.0.0, 2 runs (98 atoms): 101 to 222 s each on 16 vCPUs (AMD EPYC, Intel Xeon).", "r²SCAN+rVV10 points of a first look at a cluster (first steps chosen on PET-MAD-S v1.6.0, corrected to them), in the DFT code, 4 runs (98 atoms): 26 to 36 s each on one H100.", "r²SCAN+rVV10 points of a first look at a cluster (first steps chosen on PET-OMat-S v1.0.0, corrected to them), in the DFT code, 4 runs (98 atoms): 25 to 34 s each on one H100.", "r²SCAN+rVV10 points that relax a cluster (first steps chosen on PET-MAD-S v1.6.0, corrected to them), in the DFT code, 3 runs (98 atoms): 24 to 30 s each on one H100.", "r²SCAN+rVV10 points that relax a cluster, with the search for lower states (first steps chosen on PET-MAD-S v1.6.0, corrected to them), in the DFT code (98 atoms): 72 s on one H100.", "RPBE points that relax a cluster, with the search for lower states (first steps chosen on PET-MAD-S v1.6.0, corrected to them), in the DFT code (98 atoms): 35 s on one H100.", "PBEsol points that relax a cluster, with the search for lower states (first steps chosen on PET-MAD-S v1.6.0, corrected to them), in the DFT code (98 atoms): 33 s on one H100.", "r²SCAN+rVV10 single points of a cluster lifted off its slab, with the search for lower states, in the DFT code (2 atoms): 19 s on one H100.", "r²SCAN+rVV10 relaxation of a clean slab (96 atoms): 940 s on 16 vCPUs (AMD EPYC).", "test of whether clusters break a slab's bonds, on the learned potential PET-MAD-S v1.6.0 (100 atoms): 383 s on 4 vCPUs (AMD EPYC).", "test of whether clusters break a slab's bonds, on the learned potential PET-OMat-S v1.0.0 (100 atoms): 214 s on 4 vCPUs (AMD EPYC).", "drawing of a cluster's random starts, 5 runs (97 to 99 atoms): 1 to 2 s each on 4 vCPUs (AMD EPYC).", "r²SCAN+rVV10 points that relax a cluster (first steps chosen on PET-OMat-S v1.0.0, corrected to them), in the DFT code (97 atoms): 130 s on 8 vCPUs (AMD EPYC).", "r²SCAN+rVV10 points that relax a cluster, with the search for lower states (first steps chosen on PET-OMat-S v1.0.0, corrected to them), in the DFT code (97 atoms): 944 s on 32 vCPUs (AMD EPYC).", "RPBE relaxation of a clean slab, 2 runs (96 atoms): 62 to 275 s each on 16 vCPUs (AMD EPYC).", "RPBE points that relax a cluster, with the search for lower states (first steps chosen on PET-MAD-S v1.6.0, corrected to them), in the DFT code (97 atoms): 157 s on 32 vCPUs (AMD EPYC).", "PBEsol relaxation of a clean slab, 2 runs (96 atoms): 104 to 673 s each on 16 vCPUs (Intel Xeon).", "PBEsol points that relax a cluster, with the search for lower states (first steps chosen on PET-MAD-S v1.6.0, corrected to them), in the DFT code (97 atoms): 221 s on 32 vCPUs (AMD EPYC).", "r²SCAN+rVV10 points that relax a cluster, with the search for lower states, in the DFT code (97 atoms): 50 s on one H100.", "RPBE points that relax a cluster, with the search for lower states, in the DFT code (97 atoms): 36 s on one H100.", "PBEsol points that relax a cluster, with the search for lower states, in the DFT code (97 atoms): 30 s on one H100.", "r²SCAN+rVV10 single point of a clean slab, with the search for lower states, in the DFT code (96 atoms): 2,075 s on 16 vCPUs (AMD EPYC).", "r²SCAN+rVV10 states of a free atom in the DFT code (1 atoms): 242 s on 8 vCPUs (AMD EPYC).", "r²SCAN+rVV10 relaxation of a bulk metal in the DFT code (1 atoms): 12 s on 8 vCPUs (AMD EPYC).", "RPBE single point of a clean slab, with the search for lower states, in the DFT code (96 atoms): 512 s on 16 vCPUs (AMD EPYC).", "RPBE states of a free atom in the DFT code (1 atoms): 49 s on 8 vCPUs (AMD EPYC).", "RPBE relaxation of a bulk metal in the DFT code (1 atoms): 9 s on 8 vCPUs (AMD EPYC).", "PBEsol single point of a clean slab, with the search for lower states, in the DFT code (96 atoms): 414 s on 16 vCPUs (Intel Xeon).", "PBEsol states of a free atom in the DFT code (1 atoms): 30 s on 8 vCPUs (AMD EPYC).", "PBEsol relaxation of a bulk metal in the DFT code (1 atoms): 8 s on 8 vCPUs (AMD EPYC)."]}